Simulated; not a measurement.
{"property": "nucleation of a metal on a surface: a small cluster, flat against heaped", "metal": "Ru", "atoms": 6, "substrate": "monolayer 1T-HfS₂", "series": ["Ru clusters on monolayer 1T-HfS₂, by the number of atoms", "Clusters of 6 atoms on monolayer 1T-HfS₂, by the metal", "Clusters of 6 Ru atoms, by the substrate"], "slab": "It's one free-standing layer. Its cell has 48 atoms.", "method": "Plane-wave PAW DFT, with a dipole correction, a 2×2 k-mesh and 0.03 eV of Gaussian smearing, from which the energies are extrapolated to none. r²SCAN+rVV10 (cutoff 450 eV) chose the structures. PBEsol (420 eV) and rev-vdW-DF2 (420 eV) relaxed those again wherever they give a value, with no wider search. Each of these has its own lattice constant. HSE06+D3(BJ) (420 eV) gives single points on r²SCAN+rVV10's structures. In the DFT code each final energy had a search for lower electronic states with collinear spins, which doesn't try every magnetic order. There is no spin–orbit, zero-point or thermal term, and no vibrations were calculated. The free atom is in each method's lowest state, which needn't be the real atom's.", "search": "The learned potentials PET-MAD-S v1.6.0 and PET-OMat-S v1.0.0 (with D3) and a third one relaxed 530 random, grown and altered starts, and any that split or came within 4.3 Å of its periodic image was dropped. r²SCAN+rVV10 at 450 eV on a 1×1 k-mesh shifted off Γ began to relax 23 of their low structures, and went on with 6, of which 4 had the full settings. A potential also chose some of the relaxations' steps, but every structure here ends on DFT's own forces (at most 0.06 eV/Å, or 0.08 in the other relaxed methods).", "definitions": "A cluster is heaped if an atom sits on top of others, or stands over 1.2 Å above one and clearly further from the slab, so an upright one counts. Any other is called flat, and can be tilted, puckered or even three-dimensional. Either may be a saddle. One under which a bond of the slab has parted counts apart, as reacted. Reactions, alloying and defects weren't searched for. But for their difference, the energies are of the lower of flat and heaped, and a positive binding is a gain.", "known_errors": "This method missed our own marks against measurements. In r²SCAN+rVV10, dimers' binding on metals had a median error of 47% (0.09 eV; always guessing the measured median gives 34%), too strong in 6 of 14, with the right sign in 10 of 11 changes over 0.1 eV. Lone atoms' binding, nearly all on metals, had a median error of 26% (0.53 eV; always guessing the measured median gives 15%), too strong in 21 of 26, with the right sign in 48 of 62 changes over 0.1 eV. Whether the flat cluster of six is the lower gave the observed wetting in 50 of 59 pairs, and wrongly said 'wets' in 9 and 'does not wet' in 0, while guessing that metals alone are wetted gets 50. No nitride, silica or passivated face was among these. A search of twice the effort from another seed, on 25 random pairs of this sort, ended over 0.1 eV lower for 8 of 129 structures and as much higher for 1 (by at most 1.2 eV, or 11% of that one's binding against free atoms). It found 6 forms that the first hadn't, and missed 3. With a denser mesh (and a metal one layer thicker) or a wider sheet, the binding per atom of 12 clusters of four against free atoms moved by at most 0.09 eV (2%). Heaped less flat moved by at most 0.11 eV (10% of its mean size), but for one case whose new search missed the lowest heap, by 2.0 eV.", "doubts": ["Some of these results are doubtful; see the notes after them."], "note": "Its flat form's atoms differ in height by 1.9 Å, so that form isn't a level layer.", "energies_eV": {"heaped less flat, for the whole cluster (positive if flat is lower)": {"r²SCAN+rVV10": 0.04, "PBEsol": 0.0, "rev-vdW-DF2": 0.0, "HSE06+D3(BJ)": 0.04}, "binding per atom, against lone adatoms": {"r²SCAN+rVV10": -0.01, "PBEsol": 0.15, "rev-vdW-DF2": 0.21, "HSE06+D3(BJ)": -0.16}, "binding of the last atom, against a lone adatom": {"r²SCAN+rVV10": -0.46, "PBEsol": -0.77, "rev-vdW-DF2": -0.45}, "energy per atom over the bulk metal": {"r²SCAN+rVV10": 2.14, "PBEsol": 1.92, "rev-vdW-DF2": 2.04}, "binding per atom, against free atoms": {"r²SCAN+rVV10": 4.53, "PBEsol": 5.85, "rev-vdW-DF2": 5.12, "HSE06+D3(BJ)": 4.09}, "binding against two clusters, of 3 and 3 atoms": {"r²SCAN+rVV10": -0.86, "PBEsol": -1.44, "rev-vdW-DF2": -1.01}}, "agreement_on_the_sign": {"heaped less flat, for the whole cluster (positive if flat is lower)": "too close to tell, as a value is within 0.05 eV of zero", "binding per atom, against lone adatoms": "the methods disagree"}, "reacted_over_the_lowest_intact_in_r²SCAN+rVV10_eV": -2.27, "structures_in_r²SCAN+rVV10": {"surface_cell_ang": [[14.53, 0.0], [7.27, 12.59]], "flat": {"shape": "three-dimensional", "raised_atoms": 0, "distances_between_neighbours_ang": [2.56, 2.58, 2.6, 2.6, 2.6, 2.61, 2.65, 2.66], "each_atom's_nearest_in_the_slab_ang": ["S 2.18, S 2.36", "S 2.20, S 2.27, S 2.32", "S 2.43", "S 2.19, S 2.29, S 2.33", "S 2.22, S 2.32", "S 2.25, S 2.31, S 2.34"], "heights_over_the_clean_slab's_highest_atom_but_H_ang": [1.33, 0.72, 2.51, 0.66, 1.24, 0.57], "largest_move_of_a_slab_atom_but_H_ang": 0.34, "bader_charge_e": 0.43, "atoms'_Hirshfeld_moments_muB": [-0.3, 0.0, 1.4, 0.0, -0.2, -0.7], "moment_of_the_cell_muB": 0.0, "highest_filled_and_lowest_empty_level_on_the_mesh_from_the_vacuum_eV": [-4.77, -4.42], "binding_within_the_cluster_lifted_off_and_frozen_eV": 14.55, "binding_of_that_frozen_cluster_to_the_slab_eV": 12.61, "distance_to_its_periodic_image_ang": 9.6, "atoms_from_its_middle_ang": ["Ru 0.67 -1.00 0.16", "Ru 1.21 1.48 -0.45", "Ru -0.65 0.84 1.34", "Ru -2.39 1.44 -0.51", "Ru -1.93 -1.04 0.07", "Ru 3.10 -1.73 -0.60"], "nearest_slab_atoms_ang": ["S -0.58 0.33 -1.03", "S 3.19 0.50 -0.95", "S -4.33 0.38 -1.12", "S 5.06 -2.83 -1.14", "S -2.47 -2.92 -1.16", "S 1.23 3.70 -1.13", "S -2.38 3.69 -1.13", "S 1.18 -3.01 -0.96", "Hf -2.44 -0.66 -2.61", "Hf 1.35 -0.68 -2.53", "Hf 3.10 -3.74 -2.57", "Hf 4.87 -0.67 -2.62", "Hf -4.18 2.51 -2.60", "Hf -0.56 2.50 -2.58", "Hf 3.03 2.49 -2.57"]}, "heaped": {"shape": "three-dimensional", "raised_atoms": 1, "distances_between_neighbours_ang": [2.48, 2.6, 2.6, 2.63, 2.64, 2.67, 2.7, 2.75], "each_atom's_nearest_in_the_slab_ang": ["S 2.19, S 2.28, S 2.33", "S 2.62", "S 2.19, S 2.35", "S 2.22, S 2.30", "S 2.17, S 2.31, S 2.33", "S 2.25, S 2.32, S 2.34"], "heights_over_the_clean_slab's_highest_atom_but_H_ang": [0.7, 2.62, 1.34, 1.15, 0.62, 0.59], "largest_move_of_a_slab_atom_but_H_ang": 0.32, "bader_charge_e": 0.47, "atoms'_Hirshfeld_moments_muB": [0.1, 2.3, 0.1, 0.1, 0.2, -0.8], "moment_of_the_cell_muB": 2.0, "highest_filled_and_lowest_empty_level_on_the_mesh_from_the_vacuum_eV": [-4.76, -4.37], "binding_within_the_cluster_lifted_off_and_frozen_eV": 14.5, "binding_of_that_frozen_cluster_to_the_slab_eV": 12.62, "distance_to_its_periodic_image_ang": 9.5, "atoms_from_its_middle_ang": ["Ru 1.13 1.50 -0.47", "Ru -0.65 0.68 1.45", "Ru 0.64 -1.01 0.17", "Ru -1.98 -1.00 -0.02", "Ru -2.25 1.53 -0.55", "Ru 3.10 -1.70 -0.58"], "nearest_slab_atoms_ang": ["S -0.56 0.29 -1.13", "S 3.15 0.53 -0.90", "S -2.42 -2.92 -1.21", "S -2.32 3.76 -1.14", "S 5.07 -2.80 -1.11", "S 1.24 3.73 -1.13", "S -4.21 0.37 -1.04", "S 1.19 -2.98 -0.99", "Hf -2.41 -0.62 -2.69", "Hf 1.39 -0.66 -2.55", "Hf 3.14 -3.71 -2.58", "Hf 4.91 -0.63 -2.55", "Hf -0.53 2.55 -2.63", "Hf -4.11 2.53 -2.55", "Hf 3.05 2.52 -2.54"]}, "reacted": {"shape": "planar", "distances_between_neighbours_ang": [2.64, 2.64, 2.75, 2.75, 2.77, 2.77, 2.92, 3.27], "each_atom's_nearest_in_the_slab_ang": ["S 2.28, S 2.29, S 2.41, Hf 2.50", "S 2.28, S 2.28, S 2.41, Hf 2.50", "S 2.19, S 2.29, S 2.34", "S 2.19, S 2.29, S 2.34", "S 2.30, S 2.30, Hf 2.40, S 2.47", "S 2.33, S 2.33, S 2.52, Hf 2.62"], "heights_over_the_clean_slab's_highest_atom_but_H_ang": [0.21, 0.21, 0.07, 0.07, 0.24, 0.12], "slab_bonds_parted": {"Hf–S": 6}, "largest_move_of_a_slab_atom_but_H_ang": 1.09, "bader_charge_e": -0.07, "atoms'_Hirshfeld_moments_muB": [0.0, 0.0, 0.0, 0.0, 0.0, 0.0], "moment_of_the_cell_muB": 0.0, "highest_filled_and_lowest_empty_level_on_the_mesh_from_the_vacuum_eV": [-5.75, -4.87], "distance_to_its_periodic_image_ang": 9.1, "atoms_from_its_middle_ang": ["Ru -1.92 -0.58 0.05", "Ru -0.46 1.95 0.05", "Ru 2.00 0.73 -0.08", "Ru 0.36 -2.10 -0.08", "Ru -3.09 1.79 0.09", "Ru 3.12 -1.80 -0.03"], "nearest_slab_atoms_ang": ["S 0.11 -0.06 -0.86", "S -1.86 3.59 0.80", "S -4.04 -0.18 0.80", "S 1.89 -3.74 0.36", "S 4.19 0.23 0.37", "S -1.80 -2.97 -0.13", "S 1.67 3.05 -0.13", "Hf -3.54 2.04 -2.26", "S -5.21 3.01 -0.28", "Hf -1.61 -1.29 -2.32", "Hf 0.32 2.04 -2.32", "S 5.30 -3.06 0.06", "Hf 2.02 -1.17 -2.32", "Hf 0.14 -4.20 -1.67", "Hf 3.71 1.98 -1.67", "Hf 3.68 -4.19 -1.56", "Hf 5.47 -1.10 -1.56"]}}, "states_in_HSE06+D3(BJ)": {"flat": {"moment_of_the_cell_muB": 0.0, "highest_filled_and_lowest_empty_level_on_the_mesh_from_the_vacuum_eV": [-4.95, -4.11]}, "heaped": {"moment_of_the_cell_muB": 2.0, "highest_filled_and_lowest_empty_level_on_the_mesh_from_the_vacuum_eV": [-4.92, -4.04]}, "clean slab": {"band_edges_from_the_vacuum_on_a_3x3_mesh_through_Gamma_eV": [-7.02, -4.89]}, "D3's_part_of_heaped_less_flat_which_can_jump_with_coordination_eV": 0.0}, "lone_adatom": {"binding_against_the_free_atom_eV": {"r²SCAN+rVV10": 4.53, "PBEsol": 5.7, "rev-vdW-DF2": 4.91, "HSE06+D3(BJ)": 4.25}, "in_r²SCAN+rVV10": {"each_atom's_nearest_in_the_slab_ang": ["S 2.32, S 2.32, S 2.32"], "heights_over_the_clean_slab's_highest_atom_but_H_ang": [0.68], "largest_move_of_a_slab_atom_but_H_ang": 0.17, "bader_charge_e": 0.23, "atoms'_Hirshfeld_moments_muB": [1.6], "moment_of_the_cell_muB": 2.0, "highest_filled_and_lowest_empty_level_on_the_mesh_from_the_vacuum_eV": [-6.06, -4.83]}}, "free_atom's_unpaired_electrons": {"r²SCAN+rVV10": 4.0, "PBEsol": 4.0, "rev-vdW-DF2": 4.0, "HSE06+D3(BJ)": 4.0}, "bulk_metal_cohesive_energy_eV": {"r²SCAN+rVV10": 6.67, "PBEsol": 7.77, "rev-vdW-DF2": 7.16}, "clean_slab_in_r²SCAN+rVV10": {"band_edges_from_the_vacuum_on_a_3x3_mesh_through_Gamma_eV": [-6.71, -5.08]}, "other_runs": "Those of the lone adatom, the clean slab and the other references are in this pair's record of two atoms, and each smaller cluster's in its own.", "notes_on_the_results": {"doubts": ["With 2 Ru, a flat structure that was about 1.0 eV lower on the rough settings didn't keep that form as it was relaxed further. So the flat one that is left lies high, and the energies that would rest on it are left out.", "With 5 and 6 Ru a learned potential gave a lower structure that came too near its periodic image, such as an endless chain, so a larger cell may hold a lower and longer shape.", "With 2, 3, 4, 5 and 6 Ru a reacted structure lies lower in r²SCAN+rVV10, so the intact ones that the energies use are only metastable."]}, "run_times": ["relaxations with a learned potential, and not DFT, 5 runs (54 atoms): 1 to 28 s each on one shared H100.", "search for a cluster's structures on the learned potential PET-MAD-S v1.6.0 (54 atoms): 469 s on 8 vCPUs (AMD EPYC).", "search for a cluster's structures on the learned potential PET-OMat-S v1.0.0 (54 atoms): 293 s on 8 vCPUs (AMD EPYC).", "r²SCAN+rVV10 points of a first look at a cluster, in the DFT code, 10 runs (54 atoms): 248 to 895 s each on 8 vCPUs (AMD EPYC, Intel Xeon).", "r²SCAN+rVV10 points of a first look at a cluster (first steps chosen on PET-MAD-S v1.6.0, corrected to them), in the DFT code, 7 runs (54 atoms): 293 to 654 s each on 8 vCPUs (AMD EPYC, AMD EPYC 9755).", "r²SCAN+rVV10 points of a first look at a cluster (first steps chosen on PET-OMat-S v1.0.0, corrected to them), in the DFT code, 6 runs (54 atoms): 459 to 838 s each on 8 vCPUs (AMD EPYC, Intel Xeon).", "r²SCAN+rVV10 points that relax a cluster (first steps chosen on PET-MAD-S v1.6.0, corrected to them), in the DFT code, 4 runs (54 atoms): 370 to 1,013 s each on 8 vCPUs (AMD EPYC, Intel Xeon).", "r²SCAN+rVV10 points that relax a cluster, in the DFT code, 2 runs (54 atoms): 63 to 199 s each on 8 vCPUs (AMD EPYC, Intel Xeon).", "r²SCAN+rVV10 points that relax a cluster, with the search for lower states, in the DFT code, 2 runs (54 atoms): 785 to 819 s each on 16 vCPUs (AMD EPYC, Intel Xeon).", "r²SCAN+rVV10 points that relax a cluster, with the search for lower states (first steps chosen on PET-MAD-S v1.6.0, corrected to them), in the DFT code, 2 runs (54 atoms): 595 to 1,009 s each on 16 vCPUs (AMD EPYC, AMD EPYC 9R45).", "PBEsol points that relax a cluster, with the search for lower states, in the DFT code (54 atoms): 508 s on 16 vCPUs (Intel Xeon).", "rev-vdW-DF2 points that relax a cluster, with the search for lower states, in the DFT code (54 atoms): 230 s on 16 vCPUs (AMD EPYC).", "HSE06+D3(BJ) single point of a cluster on its slab, with the search for lower states, in the DFT code, 2 runs (54 atoms): 1,272 to 3,981 s each on 32 vCPUs (AMD EPYC 9755, Intel Xeon).", "r²SCAN+rVV10 single points of a cluster lifted off its slab, with the search for lower states, in the DFT code, 2 runs (6 atoms): 1,908 to 1,972 s each on 8 vCPUs (AMD EPYC 9755).", "PBEsol points that relax a cluster, with the search for lower states (first steps chosen on PET-MAD-S v1.6.0, corrected to them), in the DFT code (54 atoms): 611 s on 16 vCPUs (AMD EPYC).", "rev-vdW-DF2 points that relax a cluster, with the search for lower states (first steps chosen on PET-MAD-S v1.6.0, corrected to them), in the DFT code (54 atoms): 576 s on 16 vCPUs (Intel Xeon)."]}